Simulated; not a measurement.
{"series": "Adsorption of the monoaminosilanes on bare AlN(10-10)", "what_changes": "the amino group", "about": "These values are gathered from the members' own records, and the series may have further members that aren't given here. A pair of members is compared in the methods that have both. The methods disagree on it if two put it in opposite orders, each by more than any stated margin, and it's otherwise too close to tell if one is within that margin. Signs are counted likewise. A percentage is null where the mean size is within the margin. Agreement between methods doesn't show that they're right.", "quantities": [{"quantity": "adsorption energy, in eV", "methods_and_checks": ["Plane-wave PAW DFT, with one adsorbate in a periodic slab's cell. A learned potential proposed the poses, r²SCAN+rVV10 relaxed the best, and the other functionals took its lowest structure, which they relaxed again on metals and left as it was elsewhere, so another form may be lower in them. Each value is for the lowest structure found in which the adsorbate stays whole, counted from the clean slab and the free adsorbate, and is negative for binding. A member that reacted in every start, or in effect in its lowest structure, is missing. Reactions weren't searched for and no barrier was calculated, so a member with no remark on a lower product may be only metastable too. Members can also differ in their cell, as each one's coverage shows, and unlike surfaces in their slab's thickness and in how fully they're ended."], "members": [{"member": "SiH3(NMe2)", "note": "1.1 per nm²; Si bonded to the surface's N at 1.85 Å; the search also met a lower product of a reaction, at -4.01 eV in r²SCAN+rVV10; its class is unchecked against measurements", "r²SCAN+rVV10": -2.15, "rev-vdW-DF2": -1.96, "RPBE-D3": -2.0, "HSE06-D3": -2.36, "ωB97M-V": -2.18}, {"member": "SiH3(NiPr2)", "note": "1.1 per nm²; N bonded to the surface's Al at 2.21 Å; the search also met a lower product of a reaction, at -3.68 eV in r²SCAN+rVV10; its class is unchecked against measurements", "r²SCAN+rVV10": -1.64, "rev-vdW-DF2": -1.43, "RPBE-D3": -1.46, "HSE06-D3": -1.91, "ωB97M-V": -1.8}, {"member": "SiH3(NSi2H6)", "note": "1.1 per nm²; H partly bonded to the surface's Al at 1.90 Å; the search also met a lower product of a reaction, at -5.32 eV in r²SCAN+rVV10; its class is unchecked against measurements", "r²SCAN+rVV10": -1.28, "rev-vdW-DF2": -1.14, "RPBE-D3": -1.22, "HSE06-D3": -1.6, "ωB97M-V": -1.31}], "agreement": {"margin": 0.05, "all methods": {"on_each_member's_sign": {"agree": 3, "disagree": 0}, "on_each_pair's_order": {"agree": 3, "disagree": 0}}, "rev-vdW-DF2 against r²SCAN+rVV10": {"on_each_member's_sign": {"agree": 3, "disagree": 0}, "on_each_pair's_order": {"agree": 3, "disagree": 0}, "mean_difference": 0.18, "mean_absolute_difference_as_percent_of_the_mean_size": 10.7, "mean_absolute_difference_in_changes_between_members_as_percent_of_their_mean_size": 8.0}, "RPBE-D3 against r²SCAN+rVV10": {"on_each_member's_sign": {"agree": 3, "disagree": 0}, "on_each_pair's_order": {"agree": 3, "disagree": 0}, "mean_difference": 0.13, "mean_absolute_difference_as_percent_of_the_mean_size": 7.7, "mean_absolute_difference_in_changes_between_members_as_percent_of_their_mean_size": 13.8}, "HSE06-D3 against r²SCAN+rVV10": {"on_each_member's_sign": {"agree": 3, "disagree": 0}, "on_each_pair's_order": {"agree": 3, "disagree": 0}, "mean_difference": -0.267, "mean_absolute_difference_as_percent_of_the_mean_size": 15.8, "mean_absolute_difference_in_changes_between_members_as_percent_of_their_mean_size": 12.6}, "ωB97M-V against r²SCAN+rVV10": {"on_each_member's_sign": {"agree": 3, "disagree": 0}, "on_each_pair's_order": {"agree": 3, "disagree": 0}, "mean_difference": -0.0733, "mean_absolute_difference_as_percent_of_the_mean_size": 4.3, "mean_absolute_difference_in_changes_between_members_as_percent_of_their_mean_size": 14.9}}}]}